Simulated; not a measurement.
{"property": "segregation of a dopant, solute or vacancy to a planar fault", "host": "InN", "host_structure": "wurtzite", "fault": "I1 stacking fault on (0 0 0 1)", "guest": "interstitial He, neutral", "series": ["Interstitials at the I1 stacking fault on (0 0 0 1) in wurtzite InN"], "definition": "A segregation energy is that of the cell with the guest at a site, less that with it at the reference, 11.5 Å from the fault's middle. A negative one means that the fault binds the guest. The record is for this charge alone, which needn't be the stable one.", "method": "r²SCAN, with plane waves and PAW, in a fixed periodic cell of 216 sites, in which the faults lie 26 Å apart and the guest 12.3 Å from its images. The learned potential PET-MAD, which knows no charge, relaxed 30 starts, in the empty spheres and bonds near the fault and far from it. r²SCAN relaxed every atom from 8 starts, among them the potential's lowest forms, shaken and without symmetry. The plane waves faded out smoothly about a cutoff of 510 eV, with Gaussian smearing of 0.01 eV, and energies are taken to zero width. The k-mesh was 2×2×1, shifted off Γ. The DFT code's search for lower electronic states ran on each final structure, and included magnetic ones. HSE06 and PBEsol repeated the main sites as single points on r²SCAN's structures, at 480 and 480 eV. The structures were scaled by 0.998 for PBEsol, which brings the pure host to that functional's own volume. There is no spin–orbit coupling, and no vibration or temperature. Neighbours are listed out to 2.64 Å, or to 1.22 times the nearest one's distance if that is more.", "known_errors": "No segregation energy has been checked against a measurement. Wider or longer cells moved ten guests' energies by 0.003 eV (3%) on average, and at most by 0.019. A search with about three times the starts, and harder shakes, changed one of 32 cases drawn at random by over 0.01 eV: an interstitial H, by 0.08. None of those guests had a lone pair.", "segregation_energy_on_the_lowest_site_found_in_the_fault's_own_layers_eV": {"r2SCAN": 0.387, "HSE06": 0.372, "PBEsol": 0.332}, "agreement": "The methods agree on the sign. They span 0.055, or 15% of their mean size.", "lowest_site_near_the_fault": {"height_ang": 2.84, "segregation_energy_eV": {"r2SCAN": -0.001, "HSE06": -0.001, "PBEsol": -0.001}}, "sites": [{"height_ang": -0.36, "segregation_energy_eV": {"r2SCAN": 0.4}, "r2SCAN": {"neighbours_ang": "1 In at 2.232, 3 In at 2.248, 3 N at 2.488, 3 N at 2.504", "bader_charge_e": -0.07, "gap_on_a_mesh_that_misses_the_band_edges_eV": 1.11}}, {"height_ang": 0.37, "segregation_energy_eV": {"r2SCAN": 0.387, "HSE06": 0.372, "PBEsol": 0.332}, "r2SCAN": {"neighbours_ang": "2 N at 2.208, 2 N at 2.211, 3 In at 2.511, 3 In at 2.539", "bader_charge_e": -0.08, "gap_on_a_mesh_that_misses_the_band_edges_eV": 1.1}}, {"height_ang": 2.84, "segregation_energy_eV": {"r2SCAN": -0.001, "HSE06": -0.001, "PBEsol": -0.001}, "r2SCAN": {"neighbours_ang": "3 N at 2.356, 3 In at 2.363, 3 N at 2.685, 3 In at 2.734", "bader_charge_e": -0.07, "gap_on_a_mesh_that_misses_the_band_edges_eV": 1.11}}, {"height_ang": -11.48, "role": "the reference", "stands_at_eV": 0.0, "r2SCAN": {"neighbours_ang": "3 N at 2.355, 3 In at 2.364, 3 N at 2.682, 3 In at 2.732", "bader_charge_e": -0.07, "gap_on_a_mesh_that_misses_the_band_edges_eV": 1.1}}], "relaxation_volume_at_the_reference_from_the_cell's_pressure_r2SCAN_ang3": 2.9, "clean_fault_r2SCAN": {"energy_mJ_per_m2": 40.8, "expansion_along_the_normal_ang": 0.02, "volume_for_each_site_ang3": 15.6}, "perfect_crystal_r2SCAN": {"space_group": "P6_3mc (186)", "unstrained_cell_to_which_the_indices_refer": {"a_ang": 3.548, "b_ang": 3.548, "c_ang": 5.722, "alpha": 90.0, "beta": 90.0, "gamma": 120.0}, "bulk_modulus_at_fixed_shape_and_sites_GPa": 140, "unstrained_gap_eV": 0.08}, "structures_r2SCAN": {"about": "The atoms are those nearest the guest, in Å from it, with z along the fault's normal.", "cell_ang": [[10.643, -6.145, 0.0], [0.0, 12.289, 0.0], [-1.774, 1.024, 25.769]], "at_a_height_of_0.37_ang": ["He 0.000 0.000 0.000", "N 0.000 0.000 -2.206", "N 1.807 1.044 0.729", "N -0.001 -2.087 0.728", "N -1.808 1.043 0.727", "In 1.789 -1.033 1.426", "In -1.791 -1.034 1.425", "In -0.001 2.067 1.426", "In 1.788 1.032 -1.476", "In 0.000 -2.065 -1.477", "In -1.789 1.032 -1.478"], "at_the_reference": ["He 0.000 0.000 0.000", "N 0.000 2.077 1.111", "N -1.798 -1.038 1.111", "N 1.799 -1.038 1.111", "In -1.821 -1.051 -1.080", "In 0.000 2.103 -1.080", "In 1.821 -1.051 -1.080", "N 0.000 -2.039 -1.742", "N 1.766 1.020 -1.742", "N -1.766 1.020 -1.742", "In 1.778 1.027 1.801", "In 0.001 -2.054 1.801", "In -1.779 1.027 1.801"]}, "run_times": ["r²SCAN relaxation of the perfect crystal, in the DFT code (4 atoms): 14 s on 8 vCPUs (AMD EPYC).", "r²SCAN relaxation of a fault, with single points of it and of the perfect crystal, in the DFT code (18 atoms): 140 s on 16 vCPUs (Intel Xeon).", "a search of a guest's sites and forms on the learned potential PET-MAD (216 atoms): 181 s on 16 vCPUs (AMD EPYC).", "r²SCAN runs of the wide cell without a guest, in the DFT code, 2 runs (216 atoms): 23 to 761 s each on 16 vCPUs (AMD EPYC, Intel Xeon).", "r²SCAN relaxation and single point of a guest at one site, in the DFT code, 8 runs (217 atoms): 339 to 816 s each on 16 vCPUs (AMD EPYC, Intel Xeon).", "HSE06 single points on r²SCAN's structures, in the DFT code (217 atoms): 6,495 s on 32 vCPUs (Intel Xeon).", "PBEsol search for the perfect crystal's volume, in the DFT code (4 atoms): 5 s on 8 vCPUs (AMD EPYC).", "PBEsol single points on r²SCAN's structures, in the DFT code, 3 runs (217 atoms): 253 to 495 s each on 16 vCPUs (AMD EPYC, Intel Xeon, Intel Xeon 6975P-C)."]}